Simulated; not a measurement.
{"formula": "Sr4MgSi2N6", "space_group": "Fddd", "property": "orbital make-up of the electronic states", "method": {"name": "r²SCAN, with Löwdin's projections of the states", "program": "our DFT code", "known_error": "In our tests on 61 crystals, our DFT code and VASP agreed within 0.05 eV on a centre and 1 point on a share nine times in ten, but another choice of orbitals often changes a share by 10 to 60% of itself, and typically moves a centre by 0.1 eV, or by 0.3 for an early metal's d and 0.7 for a metal's p."}, "notes": ["Our DFT code projects the states on free atoms' orbitals, made orthogonal by Löwdin's method, and our own script averages over energy, so counts and shares are approximate.", "A shell's centre is the mean energy of the middle 80% of its filled states, over all its element's atoms, and its marks are the means around their 10% and 90% points. Its count includes its share of the bonds, so a formally empty shell has one too.", "What a shell has below the lowest energy that is counted, as in the 2s bands of N, O and F, is left out, so its count can be short.", "Energies are from the valence-band top, and states are counted down to −12 eV. A shell may have gaps between its marks, so its centre is a mean and needn't be a level. Weight in a distant band can pull a mark far out, and the centre too.", "The shares of the highest filled and the lowest empty state are means over any states that are degenerate with them. Those within 0.3 eV can differ, since a flatter band nearby can outweigh that state.", "The empty d shell of Sr is projected on for the shares, and not for the counts.", "The d shell of Sr is wide enough to take in part of the neighbours' states, so its weight in the filled states can be too high.", "The remaining notes are on the crystal's structure and ground state.", "The gap in r²SCAN is typically 20 to 30% too narrow, by our tests."], "caution": "Some of these results are doubtful; see the notes after them.", "values": {"filled_shells": {"Si 3p": {"electrons_per_atom": 1.1, "centre_eV": -3.76, "lower_mark_eV": -4.6, "upper_mark_eV": -2.3}, "N 2p": {"electrons_per_atom": 4.7, "centre_eV": -2.07, "lower_mark_eV": -4.7, "upper_mark_eV": -0.5}}, "shares_within_0.3_eV_of_the_valence_band_top_percent": {"N 2p": 90, "Sr 4d": 7, "the rest": 3}, "shares_within_0.3_eV_of_the_conduction_band_bottom_percent": {"Sr 4d": 14, "N 2p": 8, "the rest": 77}, "shares_of_the_highest_filled_state_percent": {"N 2p": 94, "Sr 4d": 4, "the rest": 3}, "shares_of_the_lowest_empty_state_percent": {"Sr 4d": 11, "N 2p": 4, "the rest": 85}}, "structure": {"origin_choice": 2, "cell": {"a": 7.737, "b": 10.449, "c": 19.828}, "sites": [["Sr", "16g", 0.125, 0.125, 0.2912], ["Sr", "16g", 0.125, 0.125, 0.4741], ["Mg", "8a", 0.125, 0.125, 0.125], ["Si", "16e", 0.4675, 0.125, 0.125], ["N", "16f", 0.125, 0.4979, 0.125], ["N", "32h", 0.0871, 0.3707, 0.4456]], "relaxed_in": "r²SCAN", "starting_structure": "a guess, made by putting other elements into another crystal's structure, and relaxing or resizing it with learned potentials"}, "ground_state": {"method": "r²SCAN", "program": "our DFT code", "energy_above_hull_meV_per_atom": 0, "magnetic_order": "none"}, "notes_on_the_results": {"notes": ["The rest of the states lies in shells that aren't named, such as most elements' outer s, or in no orbital, as between the atoms. At the conduction-band bottom it is so large that the named shells are a poor description. Most metals' empty p shells aren't projected on, so their neighbours' counts and shares take in part of that weight."]}, "run_times": {"this_property": ["Our DFT code, r²SCAN single point with density of states, 2 runs (26 atoms, 5×5×5 k-mesh, 10×10×10 k-mesh for the density of states): 62 to 65 s each on 16 vCPUs (AMD EPYC).", "Of these, the runs added for the analysis of the shells (methods run: r²SCAN) used 17 vCPU-minutes.", "Of these, the runs added for the analysis of the band edges (methods run: r²SCAN) used 17 vCPU-minutes.", "A calculation may also rest on runs that weren't added for it."]}}